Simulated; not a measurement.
{"series": "Paramagnetic pairs with Ti on a site of Hf in polar orthorhombic HfO₂, at the charge -2", "what_changes": "its partner (a small v is a vacancy)", "about": "These values are gathered from the members' own records, and the series may have further members that aren't given here. A pair of members is compared in the methods that have both. The methods disagree on it if two put it in opposite orders, each by more than any stated margin, and it's otherwise too close to tell if one is within that margin. Signs are counted likewise. A percentage is null where the mean size is within the margin. Agreement between methods doesn't show that they're right.", "quantities": [{"quantity": "the principal hyperfine coupling of ¹⁷⁷Hf, for the shell and along the axis where it's largest in HSE06, in MHz", "methods_and_checks": ["These are calculated by DFT in VASP, in HSE06, a dielectric-dependent PBE0, r²SCAN and PBEsol, all at HSE06's static structure, with no spin–orbit coupling. Even in the hybrids, a small isotropic part can be off by tens of per cent or more for that reason, as each record's tests on radicals show. Each cell has one k-point. For the same spin density a coupling goes as 1/S. Against measured couplings, HSE06's median error in size was 7% for nuclei other than transition-metal guests' own, which passed our check, and 39% for those, which missed it: d³ and d⁵ ions were too small, and the d⁷ and d⁸ ions of Co, Ni and Cu too large."], "members": [{"member": "H_i, S = 1/2", "note": "its own record has a further note; the PAW file's error in its metal's a is large", "HSE06": 6.2, "DD-PBE0": 6.41, "r²SCAN": 5.82, "PBEsol": 7.69}, {"member": "Zr_Hf, S = 1", "note": "its own record has a further note; a small coupling of Zr is rough; the PAW file's error in its metal's a is large", "HSE06": 3.86, "DD-PBE0": 4.04, "r²SCAN": 3.6, "PBEsol": 5.46}, {"member": "v_O, S = 1", "note": "on site 2 of O's 2 kinds (4 Hf at a mean 2.18 Å in the crystal); its own record has a further note; the PAW file's error in its metal's a is large", "HSE06": 7.8, "DD-PBE0": 8.2, "r²SCAN": 9.03, "PBEsol": 8.99}], "agreement": {"margin": 1.0, "all methods": {"on_each_member's_sign": {"agree": 3, "disagree": 0}, "on_each_pair's_order": {"agree": 3, "disagree": 0}}, "DD-PBE0 against HSE06": {"on_each_member's_sign": {"agree": 3, "disagree": 0}, "on_each_pair's_order": {"agree": 3, "disagree": 0}, "mean_difference": 0.263, "mean_absolute_difference_as_percent_of_the_mean_size": 4.4, "mean_absolute_difference_in_changes_between_members_as_percent_of_their_mean_size": 5.6}, "r²SCAN against HSE06": {"on_each_member's_sign": {"agree": 3, "disagree": 0}, "on_each_pair's_order": {"agree": 3, "disagree": 0}, "mean_difference": 0.197, "mean_absolute_difference_as_percent_of_the_mean_size": 10.5, "mean_absolute_difference_in_changes_between_members_as_percent_of_their_mean_size": 40.9}, "PBEsol against HSE06": {"on_each_member's_sign": {"agree": 3, "disagree": 0}, "on_each_pair's_order": {"agree": 3, "disagree": 0}, "mean_difference": 1.43, "mean_absolute_difference_as_percent_of_the_mean_size": 24.0, "mean_absolute_difference_in_changes_between_members_as_percent_of_their_mean_size": 10.4}}}, {"quantity": "the principal hyperfine coupling of ¹⁷O, for the shell and along the axis where it's largest in HSE06, in MHz", "methods_and_checks": ["These are calculated by DFT in VASP, in HSE06, a dielectric-dependent PBE0, r²SCAN and PBEsol, all at HSE06's static structure, with no spin–orbit coupling. Even in the hybrids, a small isotropic part can be off by tens of per cent or more for that reason, as each record's tests on radicals show. Each cell has one k-point. For the same spin density a coupling goes as 1/S. Against measured couplings, HSE06's median error in size was 7% for nuclei other than transition-metal guests' own, which passed our check, and 39% for those, which missed it: d³ and d⁵ ions were too small, and the d⁷ and d⁸ ions of Co, Ni and Cu too large."], "members": [{"member": "H_i, S = 1/2", "note": "its own record has a further note; the PAW file's error in its metal's a is large", "HSE06": 4.77, "DD-PBE0": 4.7, "r²SCAN": 3.12, "PBEsol": 5.51}, {"member": "Zr_Hf, S = 1", "note": "its own record has a further note; a small coupling of Zr is rough; the PAW file's error in its metal's a is large", "HSE06": 4.28, "DD-PBE0": 4.16, "r²SCAN": 2.65, "PBEsol": 4.84}, {"member": "v_O, S = 1", "note": "on site 2 of O's 2 kinds (4 Hf at a mean 2.18 Å in the crystal); its own record has a further note; the PAW file's error in its metal's a is large", "HSE06": -5.92, "DD-PBE0": -5.98, "r²SCAN": -6.92, "PBEsol": -5.61}], "agreement": {"margin": 1.0, "all methods": {"on_each_member's_sign": {"agree": 3, "disagree": 0}, "on_each_pair's_order": {"agree": 2, "disagree": 0, "too_close_to_tell": 1}}, "DD-PBE0 against HSE06": {"on_each_member's_sign": {"agree": 3, "disagree": 0}, "on_each_pair's_order": {"agree": 2, "disagree": 0, "too_close_to_tell": 1}, "mean_difference": -0.0833, "mean_absolute_difference_as_percent_of_the_mean_size": 1.7, "mean_absolute_difference_in_changes_between_members_as_percent_of_their_mean_size": 0.6}, "r²SCAN against HSE06": {"on_each_member's_sign": {"agree": 3, "disagree": 0}, "on_each_pair's_order": {"agree": 2, "disagree": 0, "too_close_to_tell": 1}, "mean_difference": -1.43, "mean_absolute_difference_as_percent_of_the_mean_size": 28.6, "mean_absolute_difference_in_changes_between_members_as_percent_of_their_mean_size": 6.1}, "PBEsol against HSE06": {"on_each_member's_sign": {"agree": 3, "disagree": 0}, "on_each_pair's_order": {"agree": 2, "disagree": 0, "too_close_to_tell": 1}, "mean_difference": 0.537, "mean_absolute_difference_as_percent_of_the_mean_size": 10.8, "mean_absolute_difference_in_changes_between_members_as_percent_of_their_mean_size": 4.0}}}]}